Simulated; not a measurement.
{"formula": "Lu(CO3)(OH)", "space_group": "P2_12_12_1", "property": "effective masses", "method": {"name": "r²SCAN without spin–orbit coupling or phonons, as the bare bands' conductivity masses, averaged over each edge's carriers at 300 K", "program": "The DFT code and BoltzTraP2 26.3.1"}, "notes": ["A carrier's mass is the harmonic mean over directions.", "The distance to the next band is the least at one k-point, among the states within 0.1 eV of the edge.", "r²SCAN puts lutetium's filled 4f level too high, so it may form the valence top here or mix into it, where a real crystal's doesn't.", "Values are capped at 50 mₑ. A heavier mass is only rough, and the interpolation's noise can make it far too light.", "Coordinates of k are in the reciprocal axes of the conventional cell.", "The remaining notes are on the crystal's structure and ground state.", "The gap in r²SCAN is typically 20 to 30% too narrow, by our tests."], "caution": "Some of these results are doubtful; see the notes after them.", "values": {"electron_mass_mₑ": 4.9, "electron_masses_by_direction_mₑ": {"along b": 4.2, "along c": 5.3, "along a": 5.5}, "electron_density_of_states_mass_mₑ": 7.5, "effective_density_of_conduction_states_at_300_K_per_cm3": 5.2e+20, "conduction_bottom_at": "near k = (0, 0.2, 0)", "distance_to_the_next_conduction_band_eV": 0.0, "hole_mass_mₑ": 4.1, "hole_masses_by_direction_mₑ": {"along a": 1.9, "along b": 5.3, "along c": "over 50"}, "hole_density_of_states_mass_mₑ": 8.4, "effective_density_of_valence_states_at_300_K_per_cm3": 6.1e+20, "valence_top_at": "zone-boundary point k = (0, 0, 0.5)", "distance_to_the_next_valence_band_eV": 0.0}, "structure": {"cell": {"a": 4.71, "b": 6.871, "c": 8.584}, "sites": [["Lu", "4a", 0.0263, 0.1275, 0.3332], ["H", "4a", 0.1233, 0.2627, 0.0384], ["C", "4a", 0.0118, 0.045, 0.6627], ["O", "4a", 0.0017, 0.8071, 0.3794], ["O", "4a", 0.0395, 0.4398, 0.7184], ["O", "4a", 0.1857, 0.6199, 0.921], ["O", "4a", 0.229, 0.9298, 0.1213]], "relaxed_in": "r²SCAN", "starting_structure": "a guess, made by putting other elements into another crystal's structure, and relaxing or resizing it with learned potentials"}, "ground_state": {"method": "r²SCAN", "program": "dft", "energy_above_hull_meV_per_atom": 0, "magnetic_order": "none"}, "notes_on_the_results": {"notes": ["Holes, whose edge lies at the zone-boundary point k = (0, 0, 0.5): 1.88 mₑ along a, 5.34 along b and 90 along c, with a harmonic mean of 4.11. Their density-of-states mass, with all bands and valleys, is 8.39 mₑ. Two bands meet at the edge, to within 5 meV.", "HSE06 puts the valence top at Γ, so the holes' masses may differ from these."], "on_the_method": {"known_error": "We have no test on bands as narrow as its electrons' and holes', whose masses depend strongly on the functional, and whose real carriers often hop as small polarons."}}, "run_times": {"this_property": ["r²SCAN single point with band energies, 6 runs (28 atoms, 36 k-points): from 21 s (bands at 45 k-points) to 1.7 min (bands at 320 k-points) on 16 vCPUs, summing to 5.0 min.", "r²SCAN single point with band energies (28 atoms, 36 k-points, bands at 2 k-points): 22 s on 4 vCPUs (Intel Xeon).", "BoltzTraP2, band interpolation and Boltzmann transport (28 atoms, 9 bands, 578 irreducible k-points): 16 s on 4 vCPUs (Intel Xeon).", "Together these used 83 vCPU-minutes."]}}